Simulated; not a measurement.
{"reaction": "W(CO)5 + HCl → WHCl(CO)5", "what": "Oxidative addition in the gas: the metal inserts into the Cl–H bond of HCl.", "about": "One reaction of two uncharged molecules in the gas. The first is a precursor for atomic layer or chemical vapour deposition, a fragment of one or the product of its earlier exchanges, and the other a co-reactant, etchant, by-product or radical that it may meet. Such reactions run where doses overlap, and are only analogues of those on a surface. The reaction was listed by rule, so the same pair may react faster in another way, and its molecules may never have been made. Each is taken as a monomer, though some, such as BH3 and many of Al's, dimerise. Formulas show which atoms are joined, and no multiple bonds.", "method": {"program": "PySCF 2.15.1, in Gaussian basis sets with density fitting. Elements beyond Kr have scalar-relativistic core potentials, and lighter ones no relativity.", "search": "The learned potential OrbMol-v2 searched each molecule's shapes, conformers and spins. It sought the path from random guesses with the bonds half made, and by drawing the free molecules together, and followed each saddle down on both sides. Isomers of one complex are taken to interconvert freely.", "structures": "The lowest few forms of each molecule and the lowest path's saddles were relaxed in ωB97X-D3(BJ), in def2-TZVP with def2-SVP on C and H. So were that path's intermediates, and the reactants' complex and the deepest one where the potential binds them by over 34 kJ/mol, in one whole spin. That functional also gave the harmonic vibrations (by finite differences), the dipoles, the Mayer bond orders and the Hirshfeld charges, whose free atoms are spherical, spin-restricted Hartree–Fock ones.", "energies": "Single points on those structures in def2-TZVPD, with no counterpoise correction. ωB97M-V is the main method, and each molecule has the spin that is lowest in it. Open shells are unrestricted, and so is a singlet saddle, pair's complex or molecule with a partly filled d shell, where ωB97X-D3(BJ) finds that lower. Those states were tested for stability only in that functional, from which the others start. The d⁰ molecules of Cr, Ru and Os were tested too, unless a doubt says otherwise, but are taken as open shells only where all four functionals prefer that by 8 kJ/mol or more, since exact exchange favours it. Other singlet molecules are restricted and untested. r²SCAN has no exact exchange, and usually puts barriers too low. Spin–orbit coupling is left out, but for the levels of free O, OH and halogen atoms, which are from separate first-order PBE0 runs in our DFT code.", "CCSD(T)": "On restricted Hartree–Fock orbitals with a frozen core, in def2-TZVPP, plus MP2's change on going to def2-QZVPP. It isn't extrapolated to a complete basis. Transition metals' outer s and p shells, and the d shells of Ga to Br and In to I, are correlated in these valence bases with no counterpoise correction, which overbinds their saddles and complexes (by up to 26 kJ/mol, or 39%, in a few tests in MP2).", "thermal_terms": "Ideal gases at 1 bar, of rigid rotors with unscaled harmonic vibrations, each in one conformer. The entropy of modes under about 100 cm⁻¹ is damped by Grimme's formula. All the methods share these terms.", "rates": "Transition-state theory from the free reactants over each saddle, with Eckart's tunnelling. That is in series with their meeting, as hard spheres 5 Å across, and with the products' parting, by detailed balance with such a meeting (or for a single product, with its falling apart at kT/h). They're forward rates, in the limit of high pressure, with any complex in a steady state. An error of 10 kJ/mol changes one eightfold at 300 °C. The shared entropies' error can be tenfold too, and isn't in the spread."}, "known_errors": ["Against measurements on small molecules, ωB97M-V missed three of our five marks. Its reaction enthalpies are off by 7 kJ/mol on average (8%) in 27 cases with no transition metal, which passed, and by 20 (24%) in 14 with one, which missed. Its 16 rates of abstraction are off threefold on average, which passed. Its 12 other rates are off twentyfold, and their changes between like cases by 106%, which missed. The worst are its only two of transition metals: Ti(NMe2)4 with NH3 is ten million times too slow, for no known reason, and Fe(CO)4 with H2, which changes spin, 20,000 times too fast. Its 20 activation energies are off by 7 kJ/mol (42%), which missed. In that order CCSD(T), which lacks that Ti case, is off by 6%, 16%, elevenfold, eightfold and 21%. Four more cases have no calculated rate. Nearly all the rates are of silanes and germanes, and none is of Mo, W, Ru, Rh or Ir, nor of an exchange between centres, a silylation, an addition to an oxo or a transfer of O.", "In 47 random cases with a rate, most of them small, a separate search from other random starts gave one over ten times higher in 1 (2%), by 300,000 times, and over ten times lower in 2.", "DFT refines only the potential's lowest saddle for a stage, unless that fails. "], "molecules": {"W(CO)5": {"spin": "singlet", "charges_e": ["W +0.13"], "dipole_D": 3.02, "symmetry_number": 4}, "HCl": {"spin": "singlet", "reacting_bonds": ["Cl–H 1.28 Å, order 0.99"], "charges_e": ["Cl -0.13"], "dipole_D": 1.26, "symmetry_number": 1}, "WHCl(CO)5": {"spin": "singlet", "reacting_bonds": ["W–Cl 2.46 Å, order 0.85", "W–H 1.72 Å, order 0.67"], "charges_e": ["W +0.09"], "dipole_D": 2.42, "symmetry_number": 1}}, "the_parted_bond_in_the_product": "Cl–H 4.00 Å, order 0.03", "reaction_enthalpy_at_298_K_kJ_mol": {"ωB97M-V": -122.9, "PW6B95-D3(BJ)": -94.5, "PBE0-D3(BJ)": -94.0, "r²SCAN-D4": -88.2, "CCSD(T)": -111.5, "range": "34.7 kJ/mol, 34% of their mean size", "signs": "agree"}, "of_which_zero_point_kJ_mol": 5.3, "reaction_entropy_at_298_K_J_mol_K": -132.9, "ωB97M-V_reaction_free_energy_at_1_bar_kJ_mol": {"100 °C": -73.0, "200 °C": -59.5, "300 °C": -46.0, "400 °C": -32.6}, "paths": [{"whole_spin": "singlet", "tries": 240, "path": "The lowest found. A lower one may exist.", "stages": [{"saddle_between": "the reactants' complex and the product, by descents in DFT", "imaginary_mode_cm-1": "864i", "enthalpy_over_the_free_reactants_at_298_K_kJ_mol": {"ωB97M-V": -29.8, "PW6B95-D3(BJ)": -22.1, "PBE0-D3(BJ)": -27.0, "r²SCAN-D4": -29.3, "CCSD(T)": -30.1, "range": "8.0 kJ/mol, 29% of their mean size", "signs": "agree"}, "of_which_zero_point_kJ_mol": -2.0, "entropy_at_298_K_J_mol_K": -131.6, "parting": ["Cl–H 1.66 Å, order 0.36"], "forming": ["W–Cl 2.57 Å, order 0.59", "W–H 1.80 Å, order 0.45"], "charge_on_the_first_reactants_atoms_e": 0.1, "structure_Å": "W 0.00 0.00 0.00; C -0.69 1.94 -0.58; O -1.05 2.96 -0.90; C -1.68 -0.88 -0.83; O -2.60 -1.38 -1.28; C 1.02 -0.13 -1.74; O 1.61 -0.22 -2.72; C 1.62 0.84 0.98; O 2.51 1.29 1.53; C 0.78 -1.83 0.33; O 1.23 -2.87 0.50; Cl -1.35 0.31 2.16; H -0.38 -0.88 1.52"}], "lowest_complexes_found": [{"what": "the reactants' complex", "enthalpy_over_the_free_reactants_at_298_K_kJ_mol": {"ωB97M-V": -61.7, "PW6B95-D3(BJ)": -59.9, "PBE0-D3(BJ)": -62.3, "r²SCAN-D4": -61.3, "range": "2.4 kJ/mol, 4% of their mean size", "signs": "agree"}, "entropy_at_298_K_J_mol_K": -112.5, "parting": ["Cl–H 1.29 Å, order 0.94"], "forming": ["W–Cl 2.64 Å, order 0.34", "W–H 3.21 Å, order 0.00"], "charge_on_the_first_reactants_atoms_e": -0.23}]}], "rates": {"°C": [100, 200, 300, 400], "log10_rate_constant_cm3_per_molecule_and_s": {"ωB97M-V": [-9.6, -10.0, -10.4, -10.6], "PW6B95-D3(BJ)": [-10.3, -10.8, -11.0, -11.2], "PBE0-D3(BJ)": [-9.8, -10.3, -10.6, -10.9], "r²SCAN-D4": [-9.6, -10.0, -10.4, -10.7], "CCSD(T)": [-9.6, -10.0, -10.4, -10.6], "range": [0.7, 0.8, 0.6, 0.6]}, "ωB97M-V_log10_chance_per_collision": [-0.2, -0.6, -1.1, -1.4], "ωB97M-V_limited_at_300_°C_by": "a saddle", "ωB97M-V_tunnelling_factor_at_the_highest_saddle": [1.0, 1.0, 1.0, 1.0]}, "doubts": ["A single product has to lose its energy in collisions, so at a reactor's low pressure the rate can be far lower, or the product may fall apart in another way.", "Some of these results are doubtful; see the notes after them."], "notes_on_the_results": {"doubts": ["Its highest saddle lies below the free reactants in electronic energy, where transition-state theory overstates the rate. No barrier was sought on the way into the complex before it.", "The product's values are for its lowest isomer, whose new ligands are 145° apart. The path may end in a higher isomer that has them side by side, and no way between the two was sought."]}, "run_times": ["search over shapes, conformers and spins, with the learned potential OrbMol-v2, 3 runs (2 to 13 atoms): 10 to 67 s each on 4 vCPUs (AMD EPYC).", "ωB97X-D3(BJ) relaxations and vibrations, and single points in four functionals, in PySCF (11 atoms): 1,196 s on 8 vCPUs (AMD EPYC).", "ωB97X-D3(BJ) relaxations and vibrations, and single points in four functionals, in PySCF (2 atoms): 8 s on 4 vCPUs (AMD EPYC).", "ωB97X-D3(BJ) relaxations and vibrations, and single points in four functionals, in PySCF (13 atoms): 2,408 s on 16 vCPUs (AMD EPYC).", "search for a reaction's path, with the learned potential OrbMol-v2, 2 runs (13 atoms): 371 to 661 s each on 16 vCPUs (AMD EPYC).", "ωB97X-D3(BJ) saddle search and vibrations, and single points in four functionals, in PySCF (13 atoms): 2,510 s on 16 vCPUs (Intel Xeon).", "ωB97X-D3(BJ) relaxation of a complex, its vibrations, and single points in four functionals, in PySCF (13 atoms): 1,174 s on 16 vCPUs (AMD EPYC).", "CCSD(T) in a triple-zeta basis, and MP2 in that and a quadruple-zeta one, in PySCF, 3 runs (11 to 13 atoms): 2,952 to 7,463 s each on 32 vCPUs (AMD EPYC, Intel Xeon).", "CCSD(T) in a triple-zeta basis, and MP2 in that and a quadruple-zeta one, in PySCF (2 atoms): 4 s on 4 vCPUs (AMD EPYC)."]}